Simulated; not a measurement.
{"series": "Adsorption of the hydrides of C, N, O and F on fluorinated bixbyite In₂O₃(111), with 3.4 bridging F per nm²", "what_changes": "the element", "about": "These values are gathered from the members' own records, and the series may have further members that aren't given here. A pair of members is compared in the methods that have both. The methods disagree on it if two put it in opposite orders, each by more than any stated margin, and it's otherwise too close to tell if one is within that margin. Signs are counted likewise. A percentage is null where the mean size is within the margin. Agreement between methods doesn't show that they're right.", "quantities": [{"quantity": "adsorption energy, in eV", "methods_and_checks": ["Plane-wave PAW DFT, with one adsorbate in a periodic slab's cell. A learned potential proposed the poses, r²SCAN+rVV10 relaxed the best, and the other functionals took its lowest structure, which they relaxed again on metals and left as it was elsewhere, so another form may be lower in them. Each value is for the lowest structure found in which the adsorbate stays whole, counted from the clean slab and the free adsorbate, and is negative for binding. A member that reacted in every start, or in effect in its lowest structure, is missing. Reactions weren't searched for and no barrier was calculated, so a member with no remark on a lower product may be only metastable too. Members can also differ in their cell, as each one's coverage shows, and unlike surfaces in their slab's thickness and in how fully they're ended."], "members": [{"member": "CH4", "note": "0.6 per nm²; no bond to the surface; its class is unchecked against measurements", "r²SCAN+rVV10": -0.31, "rev-vdW-DF2": -0.23, "RPBE-D3": -0.26, "HSE06-D3": -0.3, "ωB97M-V": -0.31}, {"member": "NH3", "note": "0.6 per nm²; N bonded to the surface's In at 2.29 Å, hydrogen-bonded; its class is unchecked against measurements", "r²SCAN+rVV10": -1.34, "rev-vdW-DF2": -1.19, "RPBE-D3": -1.05, "HSE06-D3": -1.32, "ωB97M-V": -1.3}, {"member": "H2O", "note": "0.6 per nm²; O bonded to the surface's In at 2.25 Å, hydrogen-bonded; its class is unchecked against measurements", "r²SCAN+rVV10": -1.23, "rev-vdW-DF2": -1.05, "RPBE-D3": -0.88, "HSE06-D3": -1.15, "ωB97M-V": -1.16}, {"member": "HF", "note": "0.6 per nm²; F bonded to the surface's In at 2.11 Å, hydrogen-bonded, with 1 F–H bond much stretched, with 1 In–F bond of the slab opened; the search also met a lower product of a reaction, at -1.22 eV in r²SCAN+rVV10; its class is unchecked against measurements; its own record has a doubt", "r²SCAN+rVV10": -1.16, "rev-vdW-DF2": -0.93, "RPBE-D3": -0.73, "HSE06-D3": -1.09, "ωB97M-V": -1.04}], "agreement": {"margin": 0.05, "all methods": {"on_each_member's_sign": {"agree": 4, "disagree": 0}, "on_each_pair's_order": {"agree": 6, "disagree": 0}}, "rev-vdW-DF2 against r²SCAN+rVV10": {"on_each_member's_sign": {"agree": 4, "disagree": 0}, "on_each_pair's_order": {"agree": 6, "disagree": 0}, "mean_difference": 0.16, "mean_absolute_difference_as_percent_of_the_mean_size": 15.8, "mean_absolute_difference_in_changes_between_members_as_percent_of_their_mean_size": 15.2}, "RPBE-D3 against r²SCAN+rVV10": {"on_each_member's_sign": {"agree": 4, "disagree": 0}, "on_each_pair's_order": {"agree": 6, "disagree": 0}, "mean_difference": 0.28, "mean_absolute_difference_as_percent_of_the_mean_size": 27.7, "mean_absolute_difference_in_changes_between_members_as_percent_of_their_mean_size": 38.0}, "HSE06-D3 against r²SCAN+rVV10": {"on_each_member's_sign": {"agree": 4, "disagree": 0}, "on_each_pair's_order": {"agree": 6, "disagree": 0}, "mean_difference": 0.045, "mean_absolute_difference_as_percent_of_the_mean_size": 4.5, "mean_absolute_difference_in_changes_between_members_as_percent_of_their_mean_size": 8.2}, "ωB97M-V against r²SCAN+rVV10": {"on_each_member's_sign": {"agree": 4, "disagree": 0}, "on_each_pair's_order": {"agree": 6, "disagree": 0}, "mean_difference": 0.0575, "mean_absolute_difference_as_percent_of_the_mean_size": 5.7, "mean_absolute_difference_in_changes_between_members_as_percent_of_their_mean_size": 12.3}}}]}